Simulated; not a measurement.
{"film": "amorphous InGaZnO₄ (cooled at 270 K/ps)", "defect": "one H in an oxygen vacancy", "series": "Single H atoms in oxygen vacancies in amorphous InGaZnO₄ (cooled at 270 K/ps), from site to site", "method": "Plane-wave PAW DFT in our DFT code, at the one k-point (¼, ¼, ¼) and at the film's own fixed lattice. r²SCAN found the structures, with the middle of a smooth cutoff at 330 eV in the searches and then at 540 eV. HSE06, DD-PBE0 and HISS are single points at those structures, at 510 eV. DD-PBE0 has 1/ε∞ = 0.279 of exact exchange, by the film's calculated ε∞, and HISS is a double range-separated hybrid. An even number of electrons was relaxed without spin, and then tested for a lower magnetic state in r²SCAN, but in the hybrids only at saddles with a narrow gap. \"HSE06, relaxed\" is no single point, but has each structure converged again in HSE06. At each charge DFT relaxed starting structures about the site, and for a full shell that stayed there a learned potential proposed more. The lowest form at the site was taken, which needn't be the lowest in the cell. Where hops were searched, it then settled, step by step, into any lower minimum that it reaches with its electrons kept, either over less than 0.2 eV or, if that minimum is no hop away, by a way no higher than its lowest hop. Values are for the settled form unless they say otherwise. Only forms with the H on metal were searched, and a hydroxyl beside trapped electrons may lie lower. Further electrons count as the defect's if a metal within 4.2 Å of the H has a good share of them, so their trap may be a new bond beside it. Some starts at −1 moved metals or an O by 1 to 3 Å to make room for one, and how fast such a form arises is unknown. The learned potential followed up only the first round of those starts, and only where that gave a new or lower form. A hop moves an O or H by over 1.5 Å to another site, or changes what an H is bonded to. It keeps any trapped electrons at every minimum and saddle on its way, and in r²SCAN has a barrier back of at least 0.15 eV. Its barrier is r²SCAN's highest saddle over the start, with no zero-point energy or correction for images. Where it has several, those within 0.1 eV of that one were tested too, and some lower ones, as where its prefactor is large. Its rate adds the waiting time over any of them that lengthens the wait by a quarter or more in some method. An untested one may still be the slowest. A rate is along that one way, and counts no time in any minimum but the start. A hop's end may fall further. A single hop may be undone, so these aren't the activation energies of diffusion. Climbing-image nudged elastic bands (NEBs) ran towards the likeliest neighbouring minima. A saddle was sought at each hump, and any that converged was relaxed down both sides, until saddles, or NEBs with no hump, joined the two ends, or a few rounds had run. The lowest hops found are given, with each sort of end in turn. Rates are from harmonic transition-state theory with quantum modes and no thermal expansion, times Skodje and Truhlar's tunnelling factor for a parabolic barrier. A prefactor is one saddle's rate divided by exp(−barrier/kT), so it includes the zero-point energy, which the barrier leaves out. Every method's rate has r²SCAN's prefactor, in which any other mode within 15 cm⁻¹ of zero counts as 15. The modes are the whole cell's, at the lower cutoff. Structures and charges are r²SCAN's. In, Ga and Zn count as bonded to O within 2.65, 2.35 and 2.5 Å, and to H within 2.45, 2.2 and 2.25. A bond to O is broken or made if it passes that by 0.15 Å on both sides. Coordinates are in Å from the O, the vacant site, the H or the middle of two H.", "film's_making": "The film is modelled by 8 cubic, periodic and stoichiometric cells of 168 atoms, with no surface and no hydrogen of their own. A learned potential cooled each from a melt, at 270 K/ps from 1,900 to 700 K, at no pressure. r²SCAN relaxed the cells to zero pressure, though a cube keeps a shear stress of about 1 GPa, and aged them: it put a vacancy (neutral, and +2) or a proton at each O, or a hydride beside each metal atom, relaxed, undid that and relaxed again, and kept any form that was over 0.04 eV lower with no O–O or metal–metal bond. A wider search can still find lower ones. A sputtered or ALD film isn't made so, and its structure may differ.", "known_errors": "At 34 sites r²SCAN's search was repeated with twice the effort and another seed. Of their 50 lowest barriers, 37 stayed within 0.05 eV. The rest moved by a median of 24%, and three several-fold, mostly as the defect began in another form. At the full cutoff and with opposite finite differences, 12 hops' r²SCAN prefactors moved by 0.08 of a decade (root mean square; 20%), but the harmonic approximation itself wasn't tested. Converged again in cells eight times as large, in r²SCAN at the lower cutoff, 61 barriers moved by 0.10 eV (root mean square; 12% of their mean), and most where the defect rearranges the film widely. Nine more had saddles whose filled level lay over r²SCAN's conduction edge or within 0.3 eV of it, and at least four of those ionised. Even with their electrons kept at the defect, the nine fell by 25% on average (17% in HSE06 at those structures), and two by over 75%. At the same structures, 31 r²SCAN barriers differed in VASP by 0.05 eV (root mean square; 6%). Against the RPA at the same structures, 36 barriers of defects with H were on average 12% lower in r²SCAN, and 7 to 8% in HSE06 and DD-PBE0, while HISS's scattered by 12%. For 24 of bare vacancies, the root mean square difference was 5% in HSE06 and DD-PBE0, 10% in r²SCAN and 14% in HISS.", "lab_check": "We found no measured barrier or rate that is known to be this defect's, so these values are unchecked. Models of films' anneals and transistors' drift that were built on like calculations have missed their tests against measurements.", "cell": {"atoms": "In24 Ga24 Zn24 O96", "side_Å": 12.91, "film's_density_g/cm³": 5.75}, "site": "cell 5, site 145 (In2Ga), an O that was chosen at random, apart from its cell's others", "charges": [{"charge": "+1", "start": {"vacant_O_site_in_the_perfect_film": {"its_metals_(and_how_many_O_each_has)": "Ga at 1.86 Å (5 O), In at 2.18 Å (5 O), In at 2.26 Å (6 O)", "Bader_charge_e": -1.3, "electron's_potential_energy_over_the_mean_at_O_eV": -0.23}, "hydrogen_is": "H on metal", "hydrogen": [{"nearest_O_Å": 2.619, "its_metals": "Ga at 1.66 Å (4 O), In at 2.31 Å (4 O)", "Bader_charge_e": -0.47}]}, "search": "48 relaxations at neighbouring places, 25 NEBs and 29 saddles", "hops": [{"hop": "from H on metal to a hydroxyl", "saddles_on_the_way": 2, "H_moves_Å": [2.93], "film's_change": {"furthest_move": "O by 0.64 Å", "move_over_0.5_Å": "1 O and 1 Zn", "bonds_broken": "1 Ga–O and 2 Zn–O", "bonds_made": "1 In–O and 1 Zn–O"}, "saddle": {"its_unstable_mode_moves_most": "H", "hydrogen": [{"nearest_O_Å": 1.439, "next_O_Å": 2.69, "between_those_O_Å": 2.99, "nearest_O's_metals": "Ga at 1.80 Å (4 O), In at 2.07 Å (5 O)", "its_metals": "Ga at 1.74 Å (3 O)", "Bader_charge_e": -0.11}], "atoms_within_3.5_Å_of_the_moving_H_xyz": "H 0.00 0.00 0.00; O 0.21 1.00 -1.01; Ga 0.10 0.60 1.62; Ga -0.29 0.08 -2.48; In -2.25 -1.39 -0.37; O -1.25 1.89 1.44; O 1.69 1.58 1.40; O -2.76 0.61 -0.56; In 1.37 -2.50 -0.74; O 1.16 -1.13 -2.48; In -0.51 2.88 -0.51; O -1.57 -1.23 -2.32; In 3.31 0.38 0.73; O 3.12 -1.28 -0.57; O 0.10 -0.07 3.41; Ga -3.01 1.36 1.09", "imaginary_wavenumber_cm⁻¹": 1280}, "end": {"hydrogen_is": "a hydroxyl", "hydrogen": [{"nearest_O_Å": 0.982, "next_O_Å": 1.8, "between_those_O_Å": 2.67, "nearest_O's_metals": "Ga at 1.84 Å (4 O), In at 2.11 Å (5 O)", "Bader_charge_e": 0.62}], "trapped_electrons": "weren't traced to particular atoms"}, "end_over_the_start_eV": {"r²SCAN": -0.02, "HSE06": -0.1, "DD-PBE0": -0.08, "HISS": 0.05, "HSE06, relaxed": -0.1}, "barrier_eV": {"r²SCAN": 1.14, "HSE06": 1.21, "DD-PBE0": 1.25, "HISS": 1.41, "HSE06, relaxed": 1.22}, "barrier's_range_across_methods": {"eV": 0.27, "percent_of_their_mean": 22}, "zero-point_change_eV": -0.05, "rates": {"100 °C": {"prefactor_THz": 74.0, "log10_of_the_rate_per_second": {"r²SCAN": -1.5, "HSE06": -2.5, "DD-PBE0": -3.0, "HISS": -5.2, "HSE06, relaxed": -2.6}, "range_in_decades": 3.6, "H's_rate_over_D's": 3.5}, "250 °C": {"prefactor_THz": 27.0, "log10_of_the_rate_per_second": {"r²SCAN": 2.5, "HSE06": 1.8, "DD-PBE0": 1.4, "HISS": -0.1, "HSE06, relaxed": 1.7}, "range_in_decades": 2.6, "H's_rate_over_D's": 2.0}, "400 °C": {"prefactor_THz": 20.0, "log10_of_the_rate_per_second": {"r²SCAN": 4.8, "HSE06": 4.2, "DD-PBE0": 3.9, "HISS": 2.7, "HSE06, relaxed": 4.2}, "range_in_decades": 2.0, "H's_rate_over_D's": 1.7}}}, {"hop": "from H on metal to a hydroxyl", "saddles_on_the_way": 1, "H_moves_Å": [3.46], "film's_change": {"furthest_move": "Zn by 0.62 Å", "move_over_0.5_Å": "1 Zn", "bonds_broken": "1 Ga–O and 1 Zn–O"}, "saddle": {"its_unstable_mode_moves_most": "H", "hydrogen": [{"nearest_O_Å": 1.484, "its_metals": "Ga at 1.91 Å (4 O)", "Bader_charge_e": -0.11}], "atoms_within_3.5_Å_of_the_moving_H_xyz": "H 0.00 0.00 0.00; O -0.04 -0.99 1.11; Ga 0.63 1.78 -0.28; O 0.78 1.34 1.84; In -1.61 -0.20 -1.84; In 1.95 -0.63 1.51; Zn -0.08 -2.60 -0.02; Zn -0.77 0.37 2.51; O 1.93 -2.01 -0.32; O -1.13 -2.22 -1.60; O -0.67 3.11 -0.15; O 0.72 2.18 -2.35; In 2.00 -1.34 -2.35", "imaginary_wavenumber_cm⁻¹": 1268}, "end": {"hydrogen_is": "a hydroxyl", "hydrogen": [{"nearest_O_Å": 0.977, "next_O_Å": 1.92, "between_those_O_Å": 2.89, "nearest_O's_metals": "Zn at 2.07 Å (5 O), In at 2.10 Å (5 O), Zn at 2.27 Å (5 O)", "Bader_charge_e": 0.59}], "trapped_electrons": {"of_the_highest_filled_level": "Ga with 3 O has 23% (and gains 0.77 e), In with 4 O has 12% (and gains 0.37 e)", "closest_of_those_metals": "Ga–In at 3.03 Å, against 3.44 in the perfect film"}}, "end_over_the_start_eV": {"r²SCAN": -0.28, "HSE06": -0.34, "DD-PBE0": -0.32, "HISS": -0.23, "HSE06, relaxed": -0.33}, "barrier_eV": {"r²SCAN": 1.24, "HSE06": 1.29, "DD-PBE0": 1.34, "HISS": 1.52, "HSE06, relaxed": 1.3}, "barrier's_range_across_methods": {"eV": 0.29, "percent_of_their_mean": 21}, "zero-point_change_eV": -0.06, "rates": {"100 °C": {"prefactor_THz": 70.0, "log10_of_the_rate_per_second": {"r²SCAN": -2.9, "HSE06": -3.6, "DD-PBE0": -4.2, "HISS": -6.7, "HSE06, relaxed": -3.7}, "range_in_decades": 3.9, "H's_rate_over_D's": 3.8}, "250 °C": {"prefactor_THz": 24.0, "log10_of_the_rate_per_second": {"r²SCAN": 1.4, "HSE06": 0.9, "DD-PBE0": 0.5, "HISS": -1.3, "HSE06, relaxed": 0.9}, "range_in_decades": 2.8, "H's_rate_over_D's": 2.2}, "400 °C": {"prefactor_THz": 16.0, "log10_of_the_rate_per_second": {"r²SCAN": 3.9, "HSE06": 3.5, "DD-PBE0": 3.2, "HISS": 1.8, "HSE06, relaxed": 3.5}, "range_in_decades": 2.1, "H's_rate_over_D's": 1.8}}}, {"hop": "from H on metal to a hydroxyl", "saddles_on_the_way": 2, "H_moves_Å": [2.41], "film's_change": {"furthest_move": "O by 0.89 Å", "move_over_0.5_Å": "1 O and 1 Ga", "bonds_broken": "2 In–O, 1 Ga–O and 2 Zn–O", "bonds_made": "1 In–O and 1 Zn–O"}, "saddle": {"its_unstable_mode_moves_most": "H", "hydrogen": [{"nearest_O_Å": 1.409, "next_O_Å": 2.73, "between_those_O_Å": 3.54, "nearest_O's_metals": "Ga at 1.86 Å (4 O), Zn at 1.94 Å (4 O), In at 2.25 Å (5 O)", "its_metals": "Ga at 1.66 Å (3 O)", "Bader_charge_e": 0.02}], "atoms_within_3.5_Å_of_the_moving_H_xyz": "H 0.00 0.00 0.00; O 0.16 0.00 1.40; Ga 0.27 0.99 -1.31; In 1.53 -1.71 0.92; Zn -1.29 -1.14 2.01; O -1.06 2.32 -0.99; O 1.89 1.88 -0.95; Ga 0.91 1.39 2.40; O -0.27 -2.68 1.18; O 3.16 -0.62 0.25; O 1.40 -2.85 -0.99; O 0.30 1.39 -3.18", "imaginary_wavenumber_cm⁻¹": 1115}, "end": {"hydrogen_is": "a hydroxyl", "hydrogen": [{"nearest_O_Å": 1.055, "next_O_Å": 1.45, "between_those_O_Å": 2.49, "nearest_O's_metals": "Ga at 1.88 Å (4 O), Zn at 2.04 Å (4 O), In at 2.35 Å (5 O)", "Bader_charge_e": 0.64}], "trapped_electrons": "weren't traced to particular atoms"}, "end_over_the_start_eV": {"r²SCAN": 0.22, "HSE06": 0.03, "DD-PBE0": 0.03, "HISS": 0.06, "HSE06, relaxed": 0.02}, "barrier_eV": {"r²SCAN": 1.34, "HSE06": 1.38, "DD-PBE0": 1.4, "HISS": 1.49, "HSE06, relaxed": 1.38}, "barrier's_range_across_methods": {"eV": 0.15, "percent_of_their_mean": 10}, "zero-point_change_eV": 0.0, "rates": {"100 °C": {"prefactor_THz": 5.3, "log10_of_the_rate_per_second": {"r²SCAN": -5.4, "HSE06": -5.9, "DD-PBE0": -6.2, "HISS": -7.4, "HSE06, relaxed": -6.0}, "range_in_decades": 2.0, "H's_rate_over_D's": 2.5}, "250 °C": {"prefactor_THz": 3.2, "log10_of_the_rate_per_second": {"r²SCAN": -0.4, "HSE06": -0.8, "DD-PBE0": -1.0, "HISS": -1.8, "HSE06, relaxed": -0.8}, "range_in_decades": 1.4, "H's_rate_over_D's": 1.8}, "400 °C": {"prefactor_THz": 2.6, "log10_of_the_rate_per_second": {"r²SCAN": 2.4, "HSE06": 2.1, "DD-PBE0": 1.9, "HISS": 1.3, "HSE06, relaxed": 2.1}, "range_in_decades": 1.1, "H's_rate_over_D's": 1.6}}}]}], "note_on_the_runs": "A run of rough relaxations has up to four, with the time of all and the steps of the longest.", "run_times": ["rough r²SCAN relaxations of a search, in our DFT code, 18 runs (168 atoms): 313 to 735 s each on 8 vCPUs (AMD EPYC, Intel Xeon).", "rough r²SCAN bands, with their saddles and descents, in our DFT code, 25 runs (168 atoms): 309 to 2,711 s each on 8 vCPUs (AMD EPYC).", "r²SCAN saddle search and single point, in our DFT code, 3 runs (168 atoms): 308 to 354 s each on 8 vCPUs (AMD EPYC).", "single points in HSE06, DD-PBE0, HISS, with the search for lower states, in our DFT code, 6 runs (168 atoms): 38 to 46 s each on one H200.", "HSE06 saddle search and single point, in our DFT code, 3 runs (168 atoms): 27 to 34 s each on one H200.", "r²SCAN relaxation and single point, in our DFT code, 3 runs (168 atoms): 206 to 323 s each on 8 vCPUs (AMD EPYC).", "HSE06 relaxation and single point, in our DFT code, 3 runs (168 atoms): 24 to 52 s each on one H200.", "the whole cell's rough r²SCAN force constants, by finite differences, in our DFT code, 3 runs (168 atoms): 165 to 217 s each on one H200.", "the whole cell's rough r²SCAN force constants, by finite differences, in our DFT code (168 atoms): 188 s on one H100."]}